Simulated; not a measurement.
{"reaction": "WO(CH3)2Cl2 + Al(CH3)3 → WO(CH3)3Cl + Al(CH3)2Cl", "what": "Exchange of ligands in the gas: Cl on W changes places with CH3 on the Al of Al(CH3)3.", "about": "One reaction of two uncharged molecules in the gas. The first is a precursor for atomic layer or chemical vapour deposition, a fragment of one or the product of its earlier exchanges, and the other a co-reactant, etchant, by-product or radical that it may meet. Such reactions run where doses overlap, and are only analogues of those on a surface. The reaction was listed by rule, so the same pair may react faster in another way, and its molecules may never have been made. Each is taken as a monomer, though some, such as BH3 and many of Al's, dimerise. Formulas show which atoms are joined, and no multiple bonds.", "method": {"program": "PySCF 2.15.1, in Gaussian basis sets with density fitting. Elements beyond Kr have scalar-relativistic core potentials, and lighter ones no relativity.", "search": "The learned potential OrbMol-v2 searched each molecule's shapes, conformers and spins. It sought the path from random guesses with the bonds half made, and by drawing the free molecules together, and followed each saddle down on both sides. Isomers of one complex are taken to interconvert freely.", "structures": "The lowest few forms of each molecule and the lowest path's saddles were relaxed in ωB97X-D3(BJ), in def2-TZVP with def2-SVP on C and H. So were that path's intermediates, and the reactants' complex and the deepest one where the potential binds them by over 34 kJ/mol, in one whole spin. That functional also gave the harmonic vibrations (by finite differences), the dipoles, the Mayer bond orders and the Hirshfeld charges, whose free atoms are spherical, spin-restricted Hartree–Fock ones. A structure that is marked as repeated is ωB97X-V's instead, as are its vibrations.", "energies": "Single points on those structures in def2-TZVPD, with no counterpoise correction. ωB97M-V is the main method, and each molecule has the spin that is lowest in it. Open shells are unrestricted, and so is a singlet saddle, pair's complex or molecule with a partly filled d shell, where ωB97X-D3(BJ) finds that lower. Those states were tested for stability only in that functional, from which the others start. The d⁰ molecules of Cr, Ru and Os were tested too, unless a doubt says otherwise, but are taken as open shells only where all four functionals prefer that by 8 kJ/mol or more, since exact exchange favours it. Other singlet molecules are restricted and untested. r²SCAN has no exact exchange, and usually puts barriers too low. Spin–orbit coupling is left out, but for the levels of free O, OH and halogen atoms, which are from separate first-order PBE0 runs in our DFT code.", "CCSD(T)": "On restricted Hartree–Fock orbitals with a frozen core, in def2-TZVPP, plus MP2's change on going to def2-QZVPP. It isn't extrapolated to a complete basis. Transition metals' outer s and p shells, and the d shells of Ga to Br and In to I, are correlated in these valence bases with no counterpoise correction, which overbinds their saddles and complexes (by up to 26 kJ/mol, or 39%, in a few tests in MP2).", "thermal_terms": "Ideal gases at 1 bar, of rigid rotors with unscaled harmonic vibrations, each in one conformer. The entropy of modes under about 100 cm⁻¹ is damped by Grimme's formula. All the methods share these terms.", "rates": "Transition-state theory from the free reactants over each saddle, with Eckart's tunnelling. That is in series with their meeting, as hard spheres 5 Å across, and with the products' parting, by detailed balance with such a meeting (or for a single product, with its falling apart at kT/h). They're forward rates, in the limit of high pressure, with any complex in a steady state. An error of 10 kJ/mol changes one eightfold at 300 °C. The shared entropies' error can be tenfold too, and isn't in the spread."}, "known_errors": ["Against measurements on small molecules, ωB97M-V missed three of our five marks. Its reaction enthalpies are off by 7 kJ/mol on average (8%) in 27 cases with no transition metal, which passed, and by 20 (24%) in 14 with one, which missed. Its 16 rates of abstraction are off threefold on average, which passed. Its 12 other rates are off twentyfold, and their changes between like cases by 106%, which missed. The worst are its only two of transition metals: Ti(NMe2)4 with NH3 is ten million times too slow, for no known reason, and Fe(CO)4 with H2, which changes spin, 20,000 times too fast. Its 20 activation energies are off by 7 kJ/mol (42%), which missed. In that order CCSD(T), which lacks that Ti case, is off by 6%, 16%, elevenfold, eightfold and 21%. Four more cases have no calculated rate. Nearly all the rates are of silanes and germanes, and none is of Mo, W, Ru, Rh or Ir, nor of an exchange between centres, a silylation, an addition to an oxo or a transfer of O.", "In 47 random cases with a rate, most of them small, a separate search from other random starts gave one over ten times higher in 1 (2%), by 300,000 times, and over ten times lower in 2.", "DFT refines only the potential's lowest saddle for a stage, unless that fails. "], "molecules": {"WO(CH3)2Cl2": {"spin": "singlet", "reacting_bonds": ["W–Cl 2.29 Å, order 1.08"], "charges_e": ["W +0.70"], "dipole_D": 2.01, "symmetry_number": 1}, "Al(CH3)3": {"spin": "singlet", "reacting_bonds": ["Al–C 1.96 Å, order 1.05"], "dipole_D": 0.01, "symmetry_number": 6}, "WO(CH3)3Cl": {"spin": "singlet", "reacting_bonds": ["W–C 2.17 Å, order 0.99"], "charges_e": ["W +0.70"], "dipole_D": 1.62, "symmetry_number": 1}, "Al(CH3)2Cl": {"spin": "singlet", "reacting_bonds": ["Al–Cl 2.11 Å, order 1.14"], "charges_e": ["Al +0.58"], "dipole_D": 2.18, "symmetry_number": 2}}, "reaction_enthalpy_at_298_K_kJ_mol": {"ωB97M-V": -43.7, "PW6B95-D3(BJ)": -38.8, "PBE0-D3(BJ)": -39.2, "r²SCAN-D4": -37.0, "CCSD(T)": -44.4, "range": "7.4 kJ/mol, 18% of their mean size", "signs": "agree"}, "of_which_zero_point_kJ_mol": 3.1, "reaction_entropy_at_298_K_J_mol_K": 2.3, "ωB97M-V_reaction_free_energy_at_1_bar_kJ_mol": {"100 °C": -44.8, "200 °C": -45.3, "300 °C": -45.9, "400 °C": -46.4}, "paths": [{"whole_spin": "singlet", "tries": 152, "path": "The lowest found. A lower one may exist.", "stages": [{"repeated": "So it was repeated in ωB97X-V, which gave any structure and vibrations here. ", "saddle_between": "the reactants' complex and an intermediate that of the reacting bonds has only the old W–Cl and the new W–C, by descents on the potential, whose saddle is like this one", "imaginary_mode_cm-1": "132i", "enthalpy_over_the_free_reactants_at_298_K_kJ_mol": {"ωB97M-V": -16.3, "PW6B95-D3(BJ)": -28.4, "PBE0-D3(BJ)": -24.4, "r²SCAN-D4": -31.4, "range": "15.1 kJ/mol, 60% of their mean size", "signs": "agree"}, "of_which_zero_point_kJ_mol": 6.2, "entropy_at_298_K_J_mol_K": -204.8, "parting": ["W–Cl 2.30 Å, order 1.16", "Al–C 2.08 Å, order 0.64"], "forming": ["W–C 2.74 Å, order 0.42", "Al–Cl 3.98 Å, order 0.00"], "other_bonds_between_the_two": ["O–Al 1.88 Å, order 0.57"], "charge_on_the_first_reactants_atoms_e": 0.08, "structure_Å": "W 0.00 0.00 0.00; C -1.74 -0.23 1.23; H -1.63 0.33 2.17; H -2.60 0.17 0.67; H -1.93 -1.29 1.45; C -0.31 1.17 -1.76; H -1.32 1.58 -1.58; H 0.39 2.01 -1.89; H -0.32 0.55 -2.67; Cl 0.01 2.11 0.93; Cl -0.97 -1.84 -0.99; O 1.35 -0.51 0.99; Al 2.82 -1.09 -0.04; C 2.95 -3.02 0.24; H 3.24 -3.27 1.28; H 1.99 -3.54 0.03; H 3.71 -3.48 -0.42; C 4.30 0.17 0.20; H 5.11 -0.01 -0.52; H 4.75 0.08 1.21; H 3.97 1.22 0.08; C 1.92 -0.64 -1.85; H 1.13 -1.10 -2.46; H 2.14 0.37 -2.24; H 2.80 -1.25 -2.14"}, {"imaginary_mode_cm-1": "64i", "enthalpy_over_the_free_reactants_at_298_K_kJ_mol": {"ωB97M-V": -40.1, "PW6B95-D3(BJ)": -40.5, "PBE0-D3(BJ)": -33.9, "r²SCAN-D4": -36.8, "range": "6.6 kJ/mol, 17% of their mean size", "signs": "agree"}, "of_which_zero_point_kJ_mol": 11.3, "entropy_at_298_K_J_mol_K": -215.2, "parting": ["W–Cl 2.37 Å, order 0.96", "Al–C 3.03 Å, order 0.09"], "forming": ["W–C 2.18 Å, order 1.00", "Al–Cl 3.23 Å, order 0.05"], "other_bonds_between_the_two": ["O–Al 1.77 Å, order 0.85"], "charge_on_the_first_reactants_atoms_e": -0.16, "structure_Å": "W 0.00 0.00 0.00; C 0.02 0.74 -2.03; H 0.89 0.26 -2.51; H -0.90 0.36 -2.49; H 0.09 1.82 -2.14; C -1.45 1.58 0.17; H -1.18 2.47 -0.41; H -1.54 1.85 1.23; H -2.43 1.20 -0.17; Cl 1.63 1.67 0.12; Cl -1.51 -0.89 1.59; O -0.13 -1.57 -0.88; Al 0.12 -3.12 -0.07; C 1.92 -3.84 -0.23; H 1.94 -4.66 -0.97; H 2.66 -3.08 -0.56; H 2.27 -4.26 0.72; C 1.47 -0.83 1.38; H 2.46 -0.89 0.90; H 1.19 -1.83 1.77; H 1.53 -0.17 2.25; C -1.43 -4.12 0.50; H -2.37 -3.63 0.21; H -1.44 -4.21 1.60; H -1.42 -5.14 0.09"}]}], "rates": {"°C": [100, 200, 300, 400], "log10_rate_constant_cm3_per_molecule_and_s": {"ωB97M-V": [-14.8, -15.1, -15.2, -15.3], "PW6B95-D3(BJ)": [-13.1, -13.8, -14.2, -14.4], "PBE0-D3(BJ)": [-13.7, -14.3, -14.6, -14.8], "r²SCAN-D4": [-12.9, -13.7, -14.1, -14.4], "range": [1.9, 1.4, 1.1, 0.9]}, "ωB97M-V_log10_chance_per_collision": [-5.3, -5.6, -5.8, -5.9], "ωB97M-V_limited_at_300_°C_by": "a saddle", "ωB97M-V_tunnelling_factor_at_the_highest_saddle": [1.0, 1.0, 1.0, 1.0]}, "doubts": ["Some of these results are doubtful; see the notes after them."], "notes_on_the_results": {"doubts": ["DFT didn't confirm the potential's lowest saddle for a stage of the singlet path, so the one given is from its next, which was up to 39 kJ/mol higher.", "Its highest saddle lies below the free reactants in electronic energy, where transition-state theory overstates the rate. No barrier was sought on the way into the complex before it."]}, "run_times": ["search over shapes, conformers and spins, with the learned potential OrbMol-v2, 4 runs (10 to 15 atoms): 22 to 50 s each on 4 vCPUs (AMD EPYC, Intel Xeon).", "ωB97X-D3(BJ) relaxations and vibrations, and single points in four functionals, in PySCF, 2 runs (12 to 15 atoms): 616 to 1,112 s each on 8 vCPUs (AMD EPYC).", "ωB97X-D3(BJ) relaxations and vibrations, and single points in four functionals, in PySCF, 2 runs (10 to 13 atoms): 141 to 320 s each on 4 vCPUs (AMD EPYC).", "search for a reaction's path, with the learned potential OrbMol-v2, 2 runs (25 atoms): 762 to 957 s each on 16 vCPUs (Intel Xeon).", "ωB97X-D3(BJ) saddle search and vibrations, and single points in four functionals, in PySCF, 2 runs (25 atoms): 2,219 to 31,559 s each on 16 vCPUs (AMD EPYC).", "ωB97X-V saddle search and vibrations, and single points in four functionals, in PySCF (25 atoms): 20,772 s on 32 vCPUs (Intel Xeon).", "ωB97X-D3(BJ) relaxation of a complex, its vibrations, and single points in four functionals, in PySCF, 3 runs (25 atoms): 2,826 to 3,742 s each on 16 vCPUs (Intel Xeon).", "ωB97X-V relaxation of a complex, its vibrations, and single points in four functionals, in PySCF (25 atoms): 3,944 s on 32 vCPUs (Intel Xeon).", "CCSD(T) in a triple-zeta basis, and MP2 in that and a quadruple-zeta one, in PySCF, 2 runs (12 to 15 atoms): 1,869 to 2,628 s each on 16 vCPUs (AMD EPYC, Intel Xeon).", "CCSD(T) in a triple-zeta basis, and MP2 in that and a quadruple-zeta one, in PySCF, 2 runs (10 to 13 atoms): 167 to 398 s each on 8 vCPUs (AMD EPYC)."]}